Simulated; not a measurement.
{"material": "P-4m2 AlInAs₂(100) [zincblende (110)] on C2/m As₂Te₃(201)", "family": "junctions of semiconductors and insulators", "design": {"substrate": "As2Te3", "film": "AlInAs2", "fit": 1}, "method": "One abrupt interface between two stoichiometric slabs in vacuum, at 0 K, with the film strained to the substrate. Indices are on the axes of each space group's standard setting. Each crystal was relaxed beforehand in r²SCAN+rVV10 in VASP. The learned potential PET-MAD ranked its faces and endings, and with D3 chose the arrangement, and but for magnetic metals and some other magnets set the film's thinning and inner displacements and each slab's far face, which DFT holds as they are. r²SCAN+rVV10 in our DFT code (PAW, 480 eV, dipole correction) relaxed up to 6 Å on each side of the interface, and the same atoms of each slab alone, for up to three pairs of endings. The values are those of the pair with the highest work of separation less the cost of its two cuts, which is the potential's less what the bare slabs gain in DFT. Band edges are those of the unstrained bulk crystals in HSE06, plus any spin–orbit shift from r²SCAN in VASP, lined up by the atoms' potentials in each slab's middle, and followed to the interface along any field there.", "check_against_measurements": {"summary": "The valence offsets were compared with published measurements on 103 pairs, whatever face was measured, and the conduction offsets on 40, many of them derived from measured gaps. They were 0.91 and 0.93 eV off (root mean square). Half of the valence offsets were within 0.38 eV, but 19 missed by over 1 eV, and the worst by 3.9 eV. Sorted afterwards, those with a face that is said to be made neutral by a partly filled plane, or with a warning of a field, did no better than predicting no change, and those with a gap of over 6 eV were about 1.2 eV off. The work and the dipole are unchecked. About a fifth of the library was added after this comparison: most of its magnets, ordered alloys and semimetals, every crystal of over 24 atoms, and those with Pr, Nd or a noble gas.", "properties": {"valence offset": {"bar": "missed, with a mean error in a change of 0.92 eV, against a bar of 0.35 and 1.76 for predicting no change", "least_change_taken_as_resolved": "0.95 eV"}, "conduction offset": {"bar": "missed, with a mean error in a change of 0.70 eV, against a bar of 0.35 and 1.42 for predicting no change", "least_change_taken_as_resolved": "0.95 eV"}}}, "known_limit": "Our DFT code often warns that a k-mesh, which is shifted off Γ, lacks the crystal's symmetry. For 107 bulk crystals with that warning, the HSE06 gaps were within 0.1 eV of VASP's. Its effect on the slabs is untested.", "warnings": ["Spin–orbit coupling may close or invert As₂Te₃'s gap, which these edges don't allow for, so they may be out by a few tenths of an eV.", "Under this face, AlInAs₂'s ordered cell has planes with unlike shares of In and Al, where a random alloy's are alike. So its bare levels and the values belong to this ordering and ending, and needn't be the alloy's.", "AlInAs₂ is a small ordered cell, which stands for a crystal whose mixed atoms are usually disordered. Its gap and band edges may differ from a random one's by a few tenths of an eV.", "Nothing tests how far the two crystals would react in time, or whether this interface could be grown. Other faces, endings or oxygen contents can give very different values."], "substrate": {"formula": "As2Te3", "space_group": "C2/m", "lattice_lengths_A": [14.653, 4.022, 10.022], "face": "(201)", "cells_in_the_ending": 1, "outer_planes_before_relaxing": "Te, Te at 0.6 Å, AsTe at 1.3 Å, As at 1.9 Å", "on_the_relaxed_bare_face": "each element's outermost atom lies at a depth of 0.0 Å for Te and 1.4 Å for As", "hse06_gap_eV": 0.67, "r2scan_rvv10_gap_without_spin_orbit_coupling_eV": 0.57, "spin_orbit_coupling_included": true, "bare_ionisation_energy_eV": 4.98, "bare_electron_affinity_eV": 4.31}, "film": {"formula": "AlInAs2", "space_group": "P-4m2", "lattice_lengths_A": [4.14, 4.14, 5.898], "face": "(100)", "cells_in_the_ending": 1, "outer_planes_before_relaxing": "AlAs, InAs at 2.1 Å", "on_the_relaxed_bare_face": "each element's outermost atom lies at a depth of 0.0 Å for As, 0.7 Å for Al and 2.2 Å for In", "note": "The lattice lengths are the unstrained crystal's, and the bare levels the strained film's.", "hse06_gap_eV": 1.4, "r2scan_rvv10_gap_without_spin_orbit_coupling_eV": 1.22, "spin_orbit_coupling_included": true, "bare_ionisation_energy_eV": 5.54, "bare_electron_affinity_eV": 4.14}, "fit": "6 cells of AlInAs₂(100) on 3 of As₂Te₃(201), with [001] along [010], in 155.4 Å² and 264 atoms; the film is strained by +3.7% and +2.3% in the plane and −1.7% along its normal", "values": {"valence_offset_eV": -0.37, "conduction_offset_eV": 0.36, "work_of_separation_J_per_m2": 0.39, "shortest_distance_across_A": 2.59, "interface_dipole_eV": 0.19, "alignment": "straddling (type I), with the lower conduction edge in As₂Te₃ and the higher valence edge in As₂Te₃"}, "standard_errors": {}, "definitions": {"valence_offset_eV": "The film's valence edge less the substrate's.", "conduction_offset_eV": "The film's conduction edge less the substrate's.", "work_of_separation_J_per_m2": "The energy to part the interface into two relaxed slabs, with the film still strained.", "shortest_distance_across_A": "The shortest distance between an atom of the substrate and one of the film.", "interface_dipole_eV": "How far joining raises the film's levels against the substrate's, from where a common vacuum level puts them."}, "search": ["the learned potential PET-MAD, with D3's dispersion, relaxed 32 placings of 2 pairs of endings, and has a work of separation of 0.39 J/m² for this one", "As₂Te₃ ends, before relaxing and in one cell of its face, in Te, Te at 0.6 Å, AsTe at 1.3 Å, As at 1.9 Å", "AlInAs₂ ends, before relaxing and in one cell of its face, in AlAs, InAs at 2.1 Å", "AlInAs₂'s indices are on its ordered cell's axes, and its (100) is the (110) face of its parent zincblende"], "other_endings": ["in the same DFT with AlInAs₂ ending in InAs, AlAs at 2.1 Å, which ranks 0.09 J/m² behind: valence offset −0.03 eV, conduction offset +0.70 eV, dipole +0.39 eV and work of separation 0.30 J/m², with a bare ionisation energy of 5.40 eV for AlInAs₂ and In–Te nearest across (its joined cell's furthest atom, of In, moved 0.60 Å)"], "bonding": "shortest distance across 2.59 Å (As–Te, the film's atom first); contacts within 1.17 times their covalent radii and 0.7 Å of both atoms' shortest: As–Te 1.3 per nm² at 2.59–2.63 Å, Al–Te 2.6 per nm² at 2.66–2.71 Å", "structure": {"cell_A": [[-12.065, 0.0, 0.0], [-6.032, -12.884, 0.0], [0.0, 0.0, 60.48]], "symbols": "Te Te As Te As As Te As Te Te Te Te As Te As As Te As Te Te Te Te As Te As As Te As Te Te Te Te As Te As As Te As Te Te Te Te As Te As As Te As Te Te Te Te As Te As As Te As Te Te Te Te As Te As As Te As Te Te Te Te As Te As As Te As Te Te Te Te As Te As As Te As Te Te Te Te As Te As As Te As Te Te Te Te As Te As As Te As Te Te Te Te As Te As As Te As Te Te In As Al As In As Al As In As Al As In As Al As In As Al As In As Al As In As Al As In As Al As In As Al As In As Al As In As Al As In As Al As In As Al As In As Al As In As Al As In As Al As In As Al As In As Al As In As Al As In As Al As In As Al As In As Al As In As Al As In As Al As In As Al As In As Al As In As Al As In As Al As In As Al As In As Al As In As Al As In As Al As In As Al As In As Al As In As Al As In As Al As", "substrate_atoms": 120, "positions_from_the_learned_potential_A": [[-14.07, -12.17, 7.25], [-12.06, -8.79, 7.81], [-12.05, -1.55, 8.55], [-14.08, -5.15, 8.51], [-12.07, -11.18, 9.09], [-14.08, -8.05, 9.69], [-2.0, -1.14, 10.3], [-12.06, -4.76, 10.29], [-14.07, -10.43, 10.99], [-12.06, -7.06, 11.58], [-2.01, -3.83, 12.9], [-12.06, -0.46, 13.54], [-14.08, -6.16, 14.14], [-12.06, -9.83, 14.28], [-12.06, -2.9, 14.82], [-12.06, -12.61, 15.39], [-12.06, -5.69, 15.93], [-14.08, -9.36, 16.07], [-2.01, -2.17, 16.67], [-14.08, -11.69, 17.31], [-12.06, -8.46, 18.58], [-14.08, -5.09, 19.22], [-12.06, -10.79, 19.82], [-12.06, -1.57, 19.96], [-14.08, -7.53, 20.5], [-12.06, -4.36, 21.07], [-14.08, -10.32, 21.61], [-2.01, -1.1, 21.75], [-12.06, -6.8, 22.35], [-2.01, -3.43, 22.99], [-12.14, -0.24, 24.34], [-12.06, -9.76, 25.15], [-12.01, -3.05, 25.99], [-14.03, -6.14, 25.67], [-12.24, -12.37, 26.03], [-14.0, -8.98, 27.01], [-2.09, -2.23, 27.39], [-12.01, -5.27, 27.21], [-14.25, -11.46, 28.06], [-12.03, -8.19, 28.9], [-10.05, -12.17, 7.25], [-8.04, -8.79, 7.81], [-8.03, -1.55, 8.55], [-10.06, -5.15, 8.51], [-8.04, -11.18, 9.09], [-10.06, -8.05, 9.69], [-10.04, -1.14, 10.3], [-8.04, -4.76, 10.29], [-10.05, -10.43, 10.99], [-8.04, -7.06, 11.58], [-10.05, -3.83, 12.9], [-8.04, -0.46, 13.54], [-10.05, -6.16, 14.14], [-8.04, -9.83, 14.28], [-8.04, -2.9, 14.82], [-8.04, -12.61, 15.39], [-8.04, -5.69, 15.93], [-10.05, -9.36, 16.07], [-10.05, -2.17, 16.67], [-10.05, -11.69, 17.31], [-8.04, -8.46, 18.58], [-10.05, -5.09, 19.22], [-8.04, -10.79, 19.82], [-8.04, -1.57, 19.96], [-10.05, -7.53, 20.5], [-8.04, -4.36, 21.07], [-10.05, -10.32, 21.61], [-10.05, -1.1, 21.75], [-8.04, -6.8, 22.35], [-10.05, -3.43, 22.99], [-8.04, -0.24, 24.3], [-8.09, -9.8, 25.11], [-8.05, -3.0, 25.91], [-10.03, -6.28, 25.68], [-7.91, -12.39, 26.3], [-10.02, -9.36, 27.21], [-10.02, -2.2, 27.57], [-8.0, -5.25, 27.08], [-10.01, -11.72, 28.5], [-7.97, -8.12, 28.76], [-6.03, -12.17, 7.25], [-16.08, -8.79, 7.81], [-4.01, -1.55, 8.55], [-6.04, -5.15, 8.51], [-16.09, -11.18, 9.09], [-6.04, -8.05, 9.69], [-6.02, -1.14, 10.3], [-4.02, -4.76, 10.29], [-6.03, -10.43, 10.99], [-4.02, -7.06, 11.58], [-6.03, -3.83, 12.9], [-4.02, -0.46, 13.54], [-6.03, -6.16, 14.14], [-16.09, -9.83, 14.28], [-4.02, -2.9, 14.82], [-16.09, -12.61, 15.39], [-4.02, -5.69, 15.93], [-6.03, -9.36, 16.07], [-6.03, -2.17, 16.67], [-6.03, -11.69, 17.31], [-4.02, -8.46, 18.58], [-6.03, -5.09, 19.22], [-16.09, -10.79, 19.82], [-4.02, -1.57, 19.96], [-6.03, -7.53, 20.5], [-4.02, -4.36, 21.07], [-6.03, -10.32, 21.61], [-6.03, -1.1, 21.75], [-4.02, -6.8, 22.35], [-6.03, -3.43, 22.99], [-4.06, -0.24, 24.35], [-16.05, -9.74, 24.93], [-4.05, -2.64, 25.46], [-5.95, -6.1, 25.6], [-16.18, -12.29, 25.99], [-5.99, -9.19, 26.64], [-5.96, -2.27, 27.4], [-3.99, -5.59, 27.38], [-5.97, -11.5, 28.05], [-4.05, -7.74, 28.88], [-5.08, -0.65, 52.59], [-9.77, -2.8, 53.23], [-8.53, -2.8, 51.11], [-7.2, -0.65, 51.07], [-5.51, -0.66, 48.99], [-9.93, -2.8, 49.02], [-8.54, -2.81, 46.98], [-7.2, -0.66, 46.98], [-5.52, -0.66, 44.94], [-9.96, -2.8, 44.94], [-8.54, -2.81, 42.91], [-7.2, -0.66, 42.91], [-5.52, -0.66, 40.87], [-9.96, -2.8, 40.87], [-8.54, -2.81, 38.84], [-7.2, -0.66, 38.84], [-5.52, -0.66, 36.8], [-9.96, -2.8, 36.8], [-8.57, -2.81, 34.79], [-7.23, -0.67, 34.78], [-5.57, -0.68, 32.74], [-10.04, -2.8, 32.77], [-8.17, -2.81, 31.22], [-6.96, -0.81, 30.51], [-11.11, -0.65, 52.59], [-3.74, -2.8, 53.23], [-2.5, -2.8, 51.11], [-1.16, -0.65, 51.07], [-11.54, -0.66, 48.99], [-3.9, -2.8, 49.02], [-2.51, -2.81, 46.98], [-1.17, -0.66, 46.98], [-11.55, -0.66, 44.94], [-3.93, -2.8, 44.94], [-2.51, -2.81, 42.91], [-1.17, -0.66, 42.91], [-11.55, -0.66, 40.87], [-3.93, -2.8, 40.87], [-2.51, -2.81, 38.84], [-1.17, -0.66, 38.84], [-11.55, -0.66, 36.8], [-3.93, -2.8, 36.8], [-2.48, -2.78, 34.81], [-1.13, -0.64, 34.74], [-11.58, -0.62, 32.61], [-3.97, -2.8, 32.84], [-2.23, -2.8, 31.17], [-1.11, -0.73, 30.51], [-11.11, -4.95, 52.59], [-3.74, -7.09, 53.23], [-14.56, -7.09, 51.11], [-13.23, -4.95, 51.07], [-11.54, -4.95, 48.99], [-3.9, -7.1, 49.02], [-14.57, -7.1, 46.98], [-13.23, -4.96, 46.98], [-11.55, -4.95, 44.94], [-3.93, -7.1, 44.94], [-14.57, -7.1, 42.91], [-13.23, -4.96, 42.91], [-11.55, -4.95, 40.87], [-3.93, -7.1, 40.87], [-14.57, -7.1, 38.84], [-13.23, -4.96, 38.84], [-11.55, -4.95, 36.8], [-3.93, -7.1, 36.8], [-14.55, -7.08, 34.81], [-13.23, -4.93, 34.76], [-11.7, -4.9, 32.61], [-3.94, -7.02, 32.82], [-14.52, -6.93, 30.89], [-13.21, -4.86, 30.41], [-5.08, -4.95, 52.59], [-9.77, -7.09, 53.23], [-8.53, -7.09, 51.11], [-7.2, -4.95, 51.07], [-5.51, -4.95, 48.99], [-9.93, -7.1, 49.02], [-8.54, -7.1, 46.98], [-7.2, -4.96, 46.98], [-5.52, -4.95, 44.94], [-9.96, -7.1, 44.94], [-8.54, -7.1, 42.91], [-7.2, -4.96, 42.91], [-5.52, -4.95, 40.87], [-9.96, -7.1, 40.87], [-8.54, -7.1, 38.84], [-7.2, -4.96, 38.84], [-5.52, -4.95, 36.8], [-9.96, -7.1, 36.8], [-8.53, -7.08, 34.78], [-7.21, -4.93, 34.77], [-5.58, -4.92, 32.71], [-10.06, -6.98, 32.81], [-8.37, -6.89, 31.09], [-7.05, -4.88, 30.52], [-11.11, -9.24, 52.59], [-15.8, -11.39, 53.23], [-14.56, -11.39, 51.11], [-13.23, -9.24, 51.07], [-11.54, -9.25, 48.99], [-15.96, -11.39, 49.02], [-14.57, -11.39, 46.98], [-13.23, -9.25, 46.98], [-11.55, -9.25, 44.94], [-16.0, -11.39, 44.94], [-14.57, -11.39, 42.91], [-13.23, -9.25, 42.91], [-11.55, -9.25, 40.87], [-16.0, -11.39, 40.87], [-14.57, -11.39, 38.84], [-13.23, -9.25, 38.84], [-11.55, -9.25, 36.8], [-16.0, -11.39, 36.8], [-14.57, -11.4, 34.75], [-13.24, -9.25, 34.76], [-11.41, -9.25, 32.84], [-15.9, -11.43, 32.6], [-14.2, -11.55, 30.76], [-13.25, -9.17, 30.96], [-5.08, -9.24, 52.59], [-9.77, -11.39, 53.23], [-8.53, -11.39, 51.11], [-7.2, -9.24, 51.07], [-5.51, -9.25, 48.99], [-9.93, -11.39, 49.02], [-8.54, -11.39, 46.98], [-7.2, -9.25, 46.98], [-5.52, -9.25, 44.94], [-9.96, -11.39, 44.94], [-8.54, -11.39, 42.91], [-7.2, -9.25, 42.91], [-5.52, -9.25, 40.87], [-9.96, -11.39, 40.87], [-8.54, -11.39, 38.84], [-7.2, -9.25, 38.84], [-5.52, -9.25, 36.8], [-9.96, -11.39, 36.8], [-8.51, -11.4, 34.78], [-7.16, -9.25, 34.68], [-5.33, -9.25, 32.67], [-9.99, -11.46, 32.8], [-8.57, -11.57, 30.79], [-7.46, -9.28, 31.07]], "relaxed_positions_A": [[-14.07, -12.17, 7.25], [-12.06, -8.79, 7.81], [-12.05, -1.55, 8.55], [-14.08, -5.15, 8.51], [-12.07, -11.18, 9.09], [-14.08, -8.05, 9.69], [-2.0, -1.14, 10.3], [-12.06, -4.76, 10.29], [-14.07, -10.43, 10.99], [-12.06, -7.06, 11.58], [-2.01, -3.83, 12.9], [-12.06, -0.46, 13.54], [-14.08, -6.16, 14.14], [-12.06, -9.83, 14.28], [-12.06, -2.9, 14.82], [-12.06, -12.61, 15.39], [-12.06, -5.69, 15.93], [-14.08, -9.36, 16.07], [-2.01, -2.17, 16.67], [-14.08, -11.69, 17.31], [-12.06, -8.46, 18.58], [-14.08, -5.09, 19.22], [-12.06, -10.79, 19.82], [-12.06, -1.57, 19.96], [-14.08, -7.53, 20.5], [-12.06, -4.36, 21.07], [-14.08, -10.32, 21.61], [-2.01, -1.1, 21.75], [-12.06, -6.8, 22.35], [-2.01, -3.43, 22.99], [-12.11, -0.27, 24.33], [-12.02, -9.74, 25.18], [-12.0, -3.1, 25.97], [-14.04, -6.19, 25.67], [-12.2, -12.39, 25.97], [-13.98, -9.02, 27.03], [-2.08, -2.22, 27.33], [-12.01, -5.31, 27.2], [-14.23, -11.49, 28.06], [-12.05, -8.2, 28.91], [-10.05, -12.17, 7.25], [-8.04, -8.79, 7.81], [-8.03, -1.55, 8.55], [-10.06, -5.15, 8.51], [-8.04, -11.18, 9.09], [-10.06, -8.05, 9.69], [-10.04, -1.14, 10.3], [-8.04, -4.76, 10.29], [-10.05, -10.43, 10.99], [-8.04, -7.06, 11.58], [-10.05, -3.83, 12.9], [-8.04, -0.46, 13.54], [-10.05, -6.16, 14.14], [-8.04, -9.83, 14.28], [-8.04, -2.9, 14.82], [-8.04, -12.61, 15.39], [-8.04, -5.69, 15.93], [-10.05, -9.36, 16.07], [-10.05, -2.17, 16.67], [-10.05, -11.69, 17.31], [-8.04, -8.46, 18.58], [-10.05, -5.09, 19.22], [-8.04, -10.79, 19.82], [-8.04, -1.57, 19.96], [-10.05, -7.53, 20.5], [-8.04, -4.36, 21.07], [-10.05, -10.32, 21.61], [-10.05, -1.1, 21.75], [-8.04, -6.8, 22.35], [-10.05, -3.43, 22.99], [-8.03, -0.26, 24.28], [-8.11, -9.78, 25.11], [-8.06, -3.07, 25.89], [-10.04, -6.32, 25.63], [-7.87, -12.38, 26.24], [-10.0, -9.3, 27.22], [-10.01, -2.21, 27.56], [-8.02, -5.29, 27.1], [-9.99, -11.68, 28.49], [-7.92, -8.11, 28.78], [-6.03, -12.17, 7.25], [-16.08, -8.79, 7.81], [-4.01, -1.55, 8.55], [-6.04, -5.15, 8.51], [-16.09, -11.18, 9.09], [-6.04, -8.05, 9.69], [-6.02, -1.14, 10.3], [-4.02, -4.76, 10.29], [-6.03, -10.43, 10.99], [-4.02, -7.06, 11.58], [-6.03, -3.83, 12.9], [-4.02, -0.46, 13.54], [-6.03, -6.16, 14.14], [-16.09, -9.83, 14.28], [-4.02, -2.9, 14.82], [-16.09, -12.61, 15.39], [-4.02, -5.69, 15.93], [-6.03, -9.36, 16.07], [-6.03, -2.17, 16.67], [-6.03, -11.69, 17.31], [-4.02, -8.46, 18.58], [-6.03, -5.09, 19.22], [-16.09, -10.79, 19.82], [-4.02, -1.57, 19.96], [-6.03, -7.53, 20.5], [-4.02, -4.36, 21.07], [-6.03, -10.32, 21.61], [-6.03, -1.1, 21.75], [-4.02, -6.8, 22.35], [-6.03, -3.43, 22.99], [-4.06, -0.21, 24.28], [-16.05, -9.74, 24.87], [-4.04, -2.64, 25.39], [-5.94, -6.14, 25.61], [-16.17, -12.27, 25.91], [-5.96, -9.2, 26.59], [-5.96, -2.25, 27.32], [-3.99, -5.63, 27.39], [-5.96, -11.52, 27.98], [-4.05, -7.77, 28.9], [-5.09, -0.65, 52.61], [-9.78, -2.8, 53.25], [-8.54, -2.8, 51.13], [-7.21, -0.65, 51.09], [-5.52, -0.66, 49.01], [-9.94, -2.81, 49.04], [-8.55, -2.81, 47.0], [-7.21, -0.66, 47.0], [-5.53, -0.66, 44.96], [-9.97, -2.8, 44.96], [-8.55, -2.81, 42.93], [-7.21, -0.66, 42.93], [-5.53, -0.66, 40.89], [-9.97, -2.8, 40.89], [-8.55, -2.81, 38.86], [-7.21, -0.66, 38.86], [-5.53, -0.66, 36.82], [-9.97, -2.8, 36.82], [-8.58, -2.82, 34.8], [-7.22, -0.68, 34.79], [-5.58, -0.7, 32.73], [-10.04, -2.8, 32.78], [-8.16, -2.83, 31.23], [-6.96, -0.83, 30.5], [-11.12, -0.65, 52.61], [-3.75, -2.8, 53.25], [-2.51, -2.8, 51.13], [-1.17, -0.65, 51.09], [-11.55, -0.66, 49.01], [-3.91, -2.81, 49.04], [-2.52, -2.81, 47.0], [-1.18, -0.66, 47.0], [-11.56, -0.66, 44.96], [-3.94, -2.8, 44.96], [-2.52, -2.81, 42.93], [-1.18, -0.66, 42.93], [-11.56, -0.66, 40.89], [-3.94, -2.8, 40.89], [-2.52, -2.81, 38.86], [-1.18, -0.66, 38.86], [-11.56, -0.66, 36.82], [-3.94, -2.8, 36.82], [-2.5, -2.79, 34.82], [-1.13, -0.65, 34.75], [-11.59, -0.63, 32.61], [-3.97, -2.82, 32.83], [-2.19, -2.81, 31.18], [-1.08, -0.75, 30.48], [-11.12, -4.95, 52.61], [-3.75, -7.1, 53.25], [-14.57, -7.1, 51.13], [-13.24, -4.95, 51.09], [-11.55, -4.95, 49.01], [-3.91, -7.1, 49.04], [-14.58, -7.1, 47.0], [-13.24, -4.96, 47.0], [-11.56, -4.96, 44.96], [-3.94, -7.1, 44.96], [-14.58, -7.1, 42.93], [-13.24, -4.96, 42.93], [-11.56, -4.96, 40.89], [-3.94, -7.1, 40.89], [-14.58, -7.1, 38.86], [-13.24, -4.96, 38.86], [-11.56, -4.96, 36.82], [-3.94, -7.1, 36.82], [-14.56, -7.08, 34.82], [-13.24, -4.93, 34.78], [-11.7, -4.9, 32.61], [-3.95, -7.03, 32.83], [-14.52, -6.94, 30.89], [-13.2, -4.88, 30.41], [-5.09, -4.95, 52.61], [-9.78, -7.1, 53.25], [-8.54, -7.1, 51.13], [-7.21, -4.95, 51.09], [-5.52, -4.95, 49.01], [-9.94, -7.1, 49.04], [-8.55, -7.1, 47.0], [-7.21, -4.96, 47.0], [-5.53, -4.96, 44.96], [-9.97, -7.1, 44.96], [-8.55, -7.1, 42.93], [-7.21, -4.96, 42.93], [-5.53, -4.96, 40.89], [-9.97, -7.1, 40.89], [-8.55, -7.1, 38.86], [-7.21, -4.96, 38.86], [-5.53, -4.96, 36.82], [-9.97, -7.1, 36.82], [-8.53, -7.09, 34.8], [-7.21, -4.94, 34.78], [-5.58, -4.93, 32.69], [-10.08, -7.0, 32.83], [-8.39, -6.89, 31.1], [-7.07, -4.89, 30.5], [-11.12, -9.24, 52.61], [-15.81, -11.39, 53.25], [-14.57, -11.39, 51.13], [-13.24, -9.24, 51.09], [-11.55, -9.25, 49.01], [-15.97, -11.39, 49.04], [-14.58, -11.4, 47.0], [-13.24, -9.25, 47.0], [-11.56, -9.25, 44.96], [-16.0, -11.39, 44.96], [-14.58, -11.4, 42.93], [-13.24, -9.25, 42.93], [-11.56, -9.25, 40.89], [-16.0, -11.39, 40.89], [-14.58, -11.4, 38.86], [-13.24, -9.25, 38.86], [-11.56, -9.25, 36.82], [-16.0, -11.39, 36.82], [-14.58, -11.41, 34.76], [-13.24, -9.25, 34.78], [-11.42, -9.27, 32.84], [-15.9, -11.44, 32.62], [-14.2, -11.57, 30.77], [-13.26, -9.19, 30.97], [-5.09, -9.24, 52.61], [-9.78, -11.39, 53.25], [-8.54, -11.39, 51.13], [-7.21, -9.24, 51.09], [-5.52, -9.25, 49.01], [-9.94, -11.39, 49.04], [-8.55, -11.4, 47.0], [-7.21, -9.25, 47.0], [-5.53, -9.25, 44.96], [-9.97, -11.39, 44.96], [-8.55, -11.4, 42.93], [-7.21, -9.25, 42.93], [-5.53, -9.25, 40.89], [-9.97, -11.39, 40.89], [-8.55, -11.4, 38.86], [-7.21, -9.25, 38.86], [-5.53, -9.25, 36.82], [-9.97, -11.39, 36.82], [-8.52, -11.41, 34.8], [-7.16, -9.26, 34.69], [-5.34, -9.26, 32.66], [-9.99, -11.48, 32.8], [-8.55, -11.6, 30.78], [-7.5, -9.29, 31.09]], "largest_force_eV_per_A": 0.014}, "run_times": ["structure search with the learned potential PET-MAD and D3 (264 atoms): 568 s on 16 vCPUs (AMD EPYC).", "r²SCAN+rVV10 potentials and edges of a bulk crystal in our DFT code, 2 runs (4 to 10 atoms): 4 to 6 s each on 16 vCPUs (AMD EPYC).", "HSE06 band edges of a bulk crystal in our DFT code, 2 runs (4 to 10 atoms): 7 to 19 s each on 16 vCPUs (AMD EPYC).", "r²SCAN+rVV10 relaxation of a slab in our DFT code, 5 runs (120 to 264 atoms): 160 to 939 s each on 16 vCPUs (AMD EPYC, Intel Xeon).", "r²SCAN+rVV10 single point of a slab in our DFT code, 5 runs (120 to 264 atoms): 87 to 320 s each on 16 vCPUs (AMD EPYC)."]}